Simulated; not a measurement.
{"formula": "FrAgF5", "space_group": "Immm", "property": "a calculation that gave no result", "of": {"calculation": "magnetocrystalline anisotropy", "settings": {"functional": "r2SCAN", "self-consistent": false}}, "method": {"name": "magnetocrystalline anisotropy, for the crystal as relaxed in r²SCAN", "program": "dft"}, "notes": ["The remaining notes are on the crystal's structure and ground state.", "Nearly all the compounds of Fr from which the hull is built are copies of like elements' compounds, so a missing competing phase is likelier than usual.", "r²SCAN can choose the wrong magnetic order, or give one to a crystal that really has none."], "caution": "The crystal's structure or ground state is in some doubt; see the notes after the results.", "structure": {"cell": {"a": 4.214, "b": 7.031, "c": 8.777}, "sites": [["Fr", "2a", 0, 0, 0], ["Ag", "2c", 0.5, 0.5, 0], ["F", "2d", 0.5, 0, 0.5], ["F", "8l", 0, 0.1947, 0.3485]], "relaxed_in": "r²SCAN", "starting_structure": "a guess, made by putting other elements into another crystal's structure, with its cell estimated from like compounds, by learned potentials and a fit to DFT's volumes"}, "ground_state": {"method": "r²SCAN", "program": "dft", "energy_above_hull_meV_per_atom": 1, "magnetic_order": "antiferromagnetic"}, "notes_on_the_results": {"notes": ["The anisotropy is not settled, since second variation couldn't be solved, and self-consistent runs alone aren't made for an order of so low a symmetry. The finest k-mesh has 72 points, with a smearing of 0.05 eV.", "The remaining notes are on the crystal's structure and ground state.", "The crystal's relaxation began in space group C2/m with 7 atoms in the primitive cell, and ended within 0.03 Å of the higher symmetry of space group Immm.", "In r²SCAN, a gap as narrow as this crystal's is often half the real one, or less."]}, "run_times": {"this_calculation": ["r²SCAN single point with force-theorem magnetic anisotropy, stopped by an error (14 atoms, 72 k-points, spin-polarised): 52 s on 16 vCPUs (Intel Xeon).", "r²SCAN single point (14 atoms, 72 k-points, spin-polarised): 28 s on 16 vCPUs (Intel Xeon).", "pymatgen, Ewald sums of magnetic dipoles: 1 s on 4 vCPUs (Intel Xeon).", "Together these used 21 vCPU-minutes."]}}